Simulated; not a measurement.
{"material": "amorphous Ge₃₆Si₈Se₅₆", "family": "chalcogenide glasses", "design": {"Ge": 36, "As": 0, "Sb": 0, "Si": 8, "Ga": 0, "chalcogens": {"Se": 100}}, "nominal_atomic_percent": {"Ge": 36, "Si": 8, "Se": 56.0}, "method": "One small cell of this glass, which a learned potential quenched from the melt. r²SCAN-D3 in the DFT code relaxed the atoms without spin, in a cell whose volume the potential had set, and HSE06 was run on the result. A gap lies between a cell's highest filled and lowest empty levels at Γ. The gap without tail states leaves about four orbitals per hundred atoms out of each band. The formation energy is from the elements' crystals, with no correction. The quench is many orders of magnitude faster than any real melt's, and the glass has no hydrogen or pores, so a deposited film may be denser or lighter. This composition may crystallise or unmix when it is really melted. In tests r²SCAN-D3 lowered the potential's resting cells by 20 to 75 meV/atom, so the potential's structures are approximate.", "check_against_measurements": "None of these values has been checked against measurements.", "atoms_in_the_cell": {"Ge": 29, "Se": 45, "Si": 6}, "shows_crystalline_order": false, "formation_energy_ev_per_atom": -0.211, "r2scan_gap_ev": 1.318, "r2scan_gap_without_tail_states_ev": 1.712, "hse06_gap_ev": 1.756, "hse06_gap_without_tail_states_ev": 2.137, "relaxation": {"converged": true, "steps": 23, "energy_change_ev": -2.792, "largest_force_left_ev_per_angstrom": 0.064}, "structure_from_the_learned_potential": {"cubic_cell_side_angstrom": 13.104, "positions_angstrom": {"Ge": [[9.81, 11.189, 0.725], [2.066, 7.961, 1.144], [4.629, 8.183, 3.493], [13.045, 3.651, 7.523], [8.559, 7.003, 1.942], [7.128, 3.808, 8.81], [10.213, 9.601, 4.369], [4.419, 4.019, 6.352], [11.115, 1.085, 2.626], [1.839, 0.906, 9.221], [7.597, 4.832, 11.823], [11.762, 7.951, 7.65], [12.171, 11.388, 6.347], [2.502, 6.027, 6.286], [12.468, 3.158, 1.815], [5.432, 1.684, 3.672], [4.212, 10.425, 12.981], [1.988, 1.04, 2.7], [6.814, 11.186, 12.06], [0.381, 11.498, 1.516], [10.306, 2.311, 7.4], [9.759, 2.908, 11.869], [5.225, 6.55, 9.626], [3.702, 11.431, 10.6], [2.113, 10.727, 8.814], [12.742, 7.595, 10.536], [5.841, 8.985, 8.149], [9.653, 0.336, 10.936], [3.338, 8.879, 7.698]], "Se": [[3.298, 6.379, 2.481], [10.714, 9.345, 2.005], [0.121, 5.499, 6.017], [11.476, 12.9, 0.441], [12.336, 9.001, 5.317], [5.571, 3.969, 4.209], [7.845, 12.109, 1.779], [7.171, 0.619, 11.566], [10.051, 11.817, 5.104], [4.063, 8.03, 12.247], [1.942, 3.26, 8.739], [13.059, 9.773, 11.749], [7.655, 6.66, 4.244], [5.454, 4.177, 10.691], [2.557, 6.78, 8.651], [6.957, 8.89, 1.364], [3.493, 0.604, 4.464], [12.33, 3.165, 12.386], [6.123, 5.647, 7.386], [2.316, 12.6, 7.36], [9.204, 10.566, 11.613], [5.908, 11.075, 9.547], [2.711, 8.375, 5.415], [7.13, 0.309, 4.683], [5.629, 1.991, 7.682], [6.51, 5.445, 0.931], [12.301, 1.746, 6.266], [3.647, 0.715, 10.738], [11.166, 10.387, 8.574], [10.761, 6.699, 11.751], [1.18, 6.147, 11.95], [11.129, 3.844, 8.981], [0.128, 12.939, 3.658], [1.696, 3.347, 2.424], [3.282, 10.009, 2.234], [7.484, 7.265, 11.066], [5.348, 1.655, 1.279], [11.98, 5.535, 1.966], [12.879, 0.141, 10.222], [2.1, 13.06, 0.624], [6.842, 9.806, 6.074], [9.362, 7.288, 7.407], [8.945, 0.506, 8.116], [9.025, 2.59, 1.177], [8.786, 3.379, 5.941]], "Si": [[7.551, 1.548, 6.523], [13.04, 10.963, 9.821], [6.16, 7.443, 12.95], [12.31, 5.467, 12.823], [8.516, 8.313, 5.555], [7.45, 1.008, 0.733]]}}, "structure_relaxed_by_dft": {"cubic_cell_side_angstrom": 13.104, "positions_angstrom": {"Ge": [[9.7, 11.104, 0.641], [2.004, 7.897, 1.024], [4.314, 7.933, 3.95], [12.995, 3.648, 7.581], [8.593, 7.177, 1.879], [7.25, 3.927, 8.535], [10.18, 9.74, 4.428], [4.34, 3.806, 6.302], [10.941, 1.047, 2.547], [2.047, 1.059, 9.304], [7.392, 5.26, 12.029], [11.952, 8.09, 7.452], [12.611, 11.407, 6.031], [2.46, 6.136, 6.459], [12.337, 2.93, 1.41], [5.205, 1.543, 3.635], [4.487, 10.887, 0.869], [1.788, 0.63, 2.122], [6.757, 11.011, 11.479], [1.151, 10.167, 2.147], [10.286, 2.247, 7.099], [9.087, 3.188, 11.885], [5.133, 6.507, 9.447], [4.169, 11.705, 10.703], [2.539, 10.967, 8.927], [12.849, 7.618, 10.638], [6.293, 8.996, 8.159], [9.959, 0.036, 11.116], [3.643, 8.999, 7.87]], "Se": [[2.846, 6.399, 2.612], [10.422, 9.225, 2.0], [0.042, 5.552, 6.185], [11.246, 12.877, 0.31], [12.334, 8.893, 5.055], [5.653, 3.769, 4.159], [7.845, 12.0, 1.796], [7.346, 0.505, 11.536], [10.304, 11.953, 5.082], [3.899, 8.615, 12.605], [1.83, 3.416, 8.939], [0.209, 9.836, 11.651], [8.668, 6.479, 4.219], [5.747, 4.18, 10.544], [2.623, 6.966, 8.913], [6.602, 8.766, 2.024], [3.035, 0.742, 4.139], [11.712, 3.527, 12.166], [5.908, 5.66, 7.171], [2.543, 12.84, 7.413], [9.572, 10.624, 11.409], [6.23, 11.394, 9.042], [2.406, 8.578, 5.818], [6.585, 13.075, 4.831], [5.766, 2.038, 7.776], [5.816, 5.395, 0.77], [12.458, 1.703, 6.292], [3.857, 0.98, 10.81], [11.652, 10.698, 8.345], [10.787, 7.154, 12.103], [1.154, 6.186, 12.386], [10.9, 3.863, 8.719], [13.0, 12.964, 3.273], [1.61, 2.696, 1.013], [3.488, 10.21, 3.111], [7.379, 7.72, 11.646], [5.207, 1.216, 1.257], [11.923, 5.227, 2.172], [0.083, 0.211, 10.399], [2.091, 11.912, 0.489], [6.677, 9.548, 5.753], [9.456, 7.777, 7.544], [8.94, 0.449, 7.879], [8.609, 2.718, 1.168], [8.719, 3.079, 5.509]], "Si": [[7.445, 1.385, 6.382], [0.314, 11.102, 9.763], [5.856, 7.6, 0.245], [12.092, 5.656, 13.074], [8.583, 8.319, 5.528], [7.386, 0.861, 0.701]]}}, "run_times": ["a learned potential's quench at 0.5 K/ps in LAMMPS, 4 melts to a run, 4 runs (400 atoms): 6,637 to 7,332 s each on 4 vCPUs (AMD EPYC).", "a learned potential's quench of 6 small cells in LAMMPS (80 atoms): 285 s on 4 vCPUs (AMD EPYC).", "r²SCAN-D3 relaxation, 6 runs (80 to 81 atoms): 146 to 390 s each on 16 vCPUs (AMD EPYC, Intel Xeon).", "r²SCAN-D3 single point, 6 runs (80 to 81 atoms): 10 to 22 s each on 16 vCPUs (AMD EPYC, Intel Xeon).", "HSE06 single point, 6 runs (80 to 81 atoms): 30 to 42 s each on 16 vCPUs (AMD EPYC, Intel Xeon)."]}